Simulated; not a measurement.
{"material": "P2₁3 FeSi(100) on Fm-3m SrTe(100)", "family": "junctions of semiconductors and insulators", "design": {"substrate": "SrTe", "film": "FeSi", "fit": 1}, "method": "One abrupt interface between two stoichiometric slabs in vacuum, at 0 K, with the film strained to the substrate. Indices are on the axes of each space group's standard setting. Each crystal was relaxed beforehand in r²SCAN+rVV10 in VASP. The learned potential PET-MAD ranked its faces and endings, and with D3 chose the arrangement, and but for magnetic metals and some other magnets set the film's thinning and inner displacements and each slab's far face, which DFT holds as they are. r²SCAN+rVV10 in our DFT code (PAW, 480 eV, dipole correction) relaxed up to 6 Å on each side of the interface, and the same atoms of each slab alone, for up to three pairs of endings. The values are those of the pair with the highest work of separation less the cost of its two cuts, which is the potential's less what the bare slabs gain in DFT. Band edges are those of the unstrained bulk crystals in HSE06, plus any spin–orbit shift from r²SCAN in VASP, lined up by the atoms' potentials in each slab's middle, and followed to the interface along any field there.", "check_against_measurements": {"summary": "The valence offsets were compared with published measurements on 103 pairs, whatever face was measured, and the conduction offsets on 40, many of them derived from measured gaps. They were 0.91 and 0.93 eV off (root mean square). Half of the valence offsets were within 0.38 eV, but 19 missed by over 1 eV, and the worst by 3.9 eV. Sorted afterwards, those with a face that is said to be made neutral by a partly filled plane, or with a warning of a field, did no better than predicting no change, and those with a gap of over 6 eV were about 1.2 eV off. The work and the dipole are unchecked. About a fifth of the library was added after this comparison: most of its magnets, ordered alloys and semimetals, every crystal of over 24 atoms, and those with Pr, Nd or a noble gas.", "properties": {"valence offset": {"bar": "missed, with a mean error in a change of 0.92 eV, against a bar of 0.35 and 1.76 for predicting no change", "least_change_taken_as_resolved": "0.95 eV"}, "conduction offset": {"bar": "missed, with a mean error in a change of 0.70 eV, against a bar of 0.35 and 1.42 for predicting no change", "least_change_taken_as_resolved": "0.95 eV"}}}, "known_limit": "Our DFT code often warns that a k-mesh, which is shifted off Γ, lacks the crystal's symmetry. For 107 bulk crystals with that warning, the HSE06 gaps were within 0.1 eV of VASP's. Its effect on the slabs is untested.", "warnings": ["FeSi is taken to have no magnetic order, and so has no spin here, whether or not r²SCAN would give it a moment.", "Nothing tests how far the two crystals would react in time, or whether this interface could be grown. Other faces, endings or oxygen contents can give very different values."], "caution": "Some of these results are doubtful; see the notes after them.", "substrate": {"formula": "SrTe", "space_group": "Fm-3m", "lattice_lengths_A": [6.679, 6.679, 6.679], "face": "(100)", "cells_in_the_ending": 1, "outer_planes_before_relaxing": "SrTe, SrTe at 3.3 Å", "on_the_relaxed_bare_face": "each element's outermost atom lies at a depth of 0.0 Å for Te and 0.1 Å for Sr", "hse06_gap_eV": 2.2, "r2scan_rvv10_gap_without_spin_orbit_coupling_eV": 2.1, "spin_orbit_coupling_included": true, "bare_ionisation_energy_eV": 4.62, "bare_electron_affinity_eV": 2.42}, "film": {"formula": "FeSi", "space_group": "P2_13", "lattice_lengths_A": [4.399, 4.399, 4.399], "face": "(100)", "cells_in_the_ending": 1, "outer_planes_before_relaxing": "FeSi, FeSi at 0.9 Å, FeSi at 2.2 Å", "on_the_relaxed_bare_face": "each element's outermost atom lies at a depth of 0.0 Å for Si and 0.1 Å for Fe", "note": "The lattice lengths are the unstrained crystal's, and the bare levels the strained film's.", "hse06_gap_eV": 1.46, "r2scan_rvv10_gap_without_spin_orbit_coupling_eV": 0.33, "spin_orbit_coupling_included": false, "bare_ionisation_energy_eV": 5.27, "bare_electron_affinity_eV": 3.82}, "fit": "5 cells of FeSi(100) on 4 of SrTe(100), with [02-1] along [011], in 89.2 Å² and 268 atoms; the film is strained by −4.0% and −4.0% in the plane and +3.7% along its normal", "values": {"valence_offset_eV": 0.44, "conduction_offset_eV": -0.31, "work_of_separation_J_per_m2": 1.03, "shortest_distance_across_A": 2.74, "interface_dipole_eV": 1.09, "alignment": "straddling (type I), with the lower conduction edge in FeSi and the higher valence edge in FeSi"}, "standard_errors": {}, "definitions": {"valence_offset_eV": "The film's valence edge less the substrate's.", "conduction_offset_eV": "The film's conduction edge less the substrate's.", "work_of_separation_J_per_m2": "The energy to part the interface into two relaxed slabs, with the film still strained.", "shortest_distance_across_A": "The shortest distance between an atom of the substrate and one of the film.", "interface_dipole_eV": "How far joining raises the film's levels against the substrate's, from where a common vacuum level puts them."}, "search": ["the learned potential PET-MAD, with D3's dispersion, relaxed 32 placings, and has a work of separation of 1.21 J/m² for this one", "SrTe ends, before relaxing and in one cell of its face, in SrTe, SrTe at 3.3 Å", "FeSi ends, before relaxing and in one cell of its face, in FeSi, FeSi at 0.9 Å, FeSi at 2.2 Å", "FeSi is chiral, and the search may have laid it in either hand"], "other_endings": [], "bonding": "shortest distance across 2.74 Å (Fe–Te, the film's atom first); contacts within 1.17 times their covalent radii and 0.7 Å of both atoms' shortest: Fe–Te 4.5 per nm² at 2.74–2.82 Å, Fe–Sr 5.6 per nm² at 2.82–3.63 Å, Si–Te 1.1 per nm² at 2.90 Å, Si–Sr 6.7 per nm² at 3.01–3.52 Å", "structure": {"cell_A": [[9.446, 0.0, 0.0], [0.0, 9.446, 0.0], [0.0, 0.0, 56.0]], "symbols": "Sr Te Sr Te Sr Te Sr Te Sr Te Sr Te Sr Te Sr Te Sr Te Sr Te Sr Te Sr Te Sr Te Sr Te Sr Te Sr Te Sr Te Sr Te Sr Te Sr Te Sr Te Sr Te Sr Te Sr Te Fe Si Si Fe Fe Si Si Fe Fe Si Si Fe Fe Si Si Fe Fe Si Si Fe Fe Si Si Fe Fe Si Si Fe Fe Si Si Fe Fe Si Si Fe Fe Si Si Fe Fe Si Si Fe Fe Si Si Fe Fe Si Si Fe Fe Si Si Fe Fe Si Si Fe Fe Si Si Fe Fe Si Si Fe Fe Si Si Fe Fe Si Si Fe Fe Si Si Fe Fe Si Si Fe Fe Si Si Fe Fe Si Si Fe Fe Si Si Fe Fe Si Si Fe Fe Si Si Fe Fe Si Si Fe Fe Si Si Fe Fe Si Si Fe Fe Si Si Fe Fe Si Si Fe Fe Si Si Fe Fe Si Si Fe Fe Si Si Fe Fe Si Si Fe Fe Si Si Fe Fe Si Si Fe Fe Si Si Fe Fe Si Si Fe Fe Si Si Fe Fe Si Si Fe Fe Si Si Fe Fe Si Si Fe Fe Si Si Fe Fe Si Si Fe Fe Si Si Fe Fe Si Si Fe Fe Si Si Fe Fe Si Si Fe Fe Si Si Fe Fe Si Si Fe Fe Si Si Fe Fe Si Si Fe Fe Si Si Fe Fe Si Si Fe", "substrate_atoms": 48, "positions_from_the_learned_potential_A": [[2.37, 2.36, 6.7], [0.0, 0.0, 6.57], [0.01, 0.0, 9.91], [2.36, 2.37, 9.96], [2.36, 2.36, 13.26], [0.0, 0.0, 13.26], [0.0, 0.0, 16.6], [2.36, 2.36, 16.6], [2.4, 2.36, 19.97], [9.45, 9.45, 19.93], [0.03, 0.03, 23.26], [2.49, 2.32, 23.28], [2.37, 7.09, 6.7], [0.0, 4.73, 6.57], [0.01, 4.73, 9.91], [2.36, 7.09, 9.96], [2.36, 7.08, 13.26], [0.0, 4.72, 13.26], [0.0, 4.72, 16.6], [2.36, 7.08, 16.6], [2.36, 7.05, 19.96], [9.44, 4.73, 19.86], [9.36, 4.87, 23.11], [2.28, 6.92, 23.29], [7.09, 2.36, 6.7], [4.73, 0.0, 6.57], [4.73, 0.0, 9.91], [7.09, 2.37, 9.96], [7.08, 2.36, 13.26], [4.72, 0.0, 13.26], [4.72, 0.0, 16.6], [7.08, 2.36, 16.6], [7.08, 2.38, 19.92], [4.72, 9.44, 19.92], [4.65, 9.41, 23.28], [7.22, 2.51, 23.22], [7.09, 7.09, 6.7], [4.73, 4.73, 6.57], [4.73, 4.73, 9.91], [7.09, 7.09, 9.96], [7.08, 7.08, 13.26], [4.72, 4.72, 13.26], [4.72, 4.72, 16.6], [7.08, 7.08, 16.6], [7.05, 7.1, 19.92], [4.73, 4.72, 19.92], [4.74, 4.6, 23.3], [6.88, 7.14, 23.26], [3.23, 7.66, 49.38], [0.96, 7.46, 49.43], [2.19, 0.06, 48.69], [1.85, 5.57, 48.45], [3.88, 8.99, 47.22], [2.44, 7.3, 47.17], [4.91, 7.07, 46.31], [1.45, 9.1, 46.22], [3.22, 7.62, 44.98], [0.89, 7.42, 44.86], [2.19, 0.09, 44.08], [1.87, 5.62, 43.96], [3.85, 8.97, 42.71], [2.42, 7.29, 42.59], [4.89, 7.07, 41.8], [1.43, 9.09, 41.67], [3.23, 7.62, 40.43], [0.88, 7.42, 40.31], [2.19, 0.09, 39.51], [1.87, 5.62, 39.4], [3.85, 8.97, 38.14], [2.42, 7.29, 38.03], [4.89, 7.07, 37.23], [1.43, 9.09, 37.11], [3.23, 7.62, 35.86], [0.88, 7.42, 35.74], [2.19, 0.09, 34.95], [1.87, 5.62, 34.83], [3.85, 8.97, 33.58], [2.42, 7.29, 33.46], [4.89, 7.07, 32.67], [1.43, 9.09, 32.55], [3.23, 7.62, 31.3], [0.88, 7.42, 31.18], [2.2, 0.09, 30.39], [1.87, 5.61, 30.28], [3.88, 8.99, 29.05], [2.46, 7.29, 28.95], [4.94, 7.09, 28.09], [1.48, 9.09, 28.09], [3.24, 7.7, 26.84], [0.92, 7.43, 26.59], [2.25, 0.12, 25.89], [1.98, 5.69, 25.68], [5.12, 3.88, 49.38], [2.85, 3.68, 49.43], [4.08, 5.73, 48.69], [3.74, 1.79, 48.45], [5.77, 5.21, 47.22], [4.33, 3.52, 47.17], [6.8, 3.29, 46.31], [3.34, 5.32, 46.22], [5.11, 3.85, 44.98], [2.78, 3.64, 44.86], [4.08, 5.75, 44.08], [3.76, 1.84, 43.96], [5.74, 5.2, 42.71], [4.31, 3.51, 42.59], [6.78, 3.29, 41.8], [3.32, 5.31, 41.67], [5.12, 3.85, 40.43], [2.77, 3.64, 40.31], [4.08, 5.75, 39.51], [3.76, 1.84, 39.4], [5.74, 5.2, 38.14], [4.31, 3.51, 38.03], [6.78, 3.29, 37.23], [3.32, 5.31, 37.11], [5.12, 3.85, 35.86], [2.77, 3.64, 35.74], [4.08, 5.75, 34.95], [3.76, 1.84, 34.83], [5.74, 5.2, 33.58], [4.31, 3.51, 33.46], [6.78, 3.29, 32.67], [3.32, 5.31, 32.55], [5.12, 3.85, 31.3], [2.77, 3.64, 31.18], [4.08, 5.75, 30.39], [3.75, 1.84, 30.27], [5.76, 5.2, 29.03], [4.32, 3.51, 28.91], [6.8, 3.3, 28.06], [3.35, 5.32, 28.04], [5.08, 3.87, 26.77], [2.77, 3.71, 26.49], [4.2, 5.86, 25.97], [3.72, 1.85, 25.69], [8.9, 5.77, 49.38], [6.62, 5.57, 49.43], [7.86, 7.62, 48.69], [7.52, 3.68, 48.45], [0.1, 7.1, 47.22], [8.11, 5.41, 47.17], [1.13, 5.18, 46.31], [7.12, 7.21, 46.22], [8.89, 5.73, 44.98], [6.55, 5.53, 44.86], [7.86, 7.64, 44.08], [7.54, 3.73, 43.96], [0.07, 7.08, 42.71], [8.08, 5.4, 42.59], [1.11, 5.18, 41.8], [7.1, 7.2, 41.67], [8.89, 5.73, 40.43], [6.55, 5.53, 40.31], [7.86, 7.64, 39.51], [7.54, 3.73, 39.4], [0.07, 7.08, 38.14], [8.08, 5.4, 38.03], [1.11, 5.18, 37.23], [7.1, 7.2, 37.11], [8.89, 5.73, 35.86], [6.55, 5.53, 35.74], [7.86, 7.64, 34.95], [7.54, 3.73, 34.83], [0.07, 7.08, 33.58], [8.08, 5.4, 33.46], [1.11, 5.18, 32.67], [7.1, 7.2, 32.55], [8.89, 5.73, 31.3], [6.55, 5.53, 31.18], [7.86, 7.64, 30.39], [7.53, 3.73, 30.27], [0.1, 7.08, 29.04], [8.09, 5.4, 28.93], [1.15, 5.19, 28.08], [7.13, 7.2, 28.02], [8.87, 5.76, 26.8], [6.6, 5.51, 26.49], [8.03, 7.7, 25.88], [7.62, 3.67, 25.64], [1.35, 1.99, 49.38], [8.51, 1.8, 49.43], [0.3, 3.84, 48.69], [9.41, 9.35, 48.45], [1.99, 3.32, 47.22], [0.55, 1.63, 47.17], [3.02, 1.4, 46.31], [9.01, 3.43, 46.22], [1.33, 1.96, 44.98], [8.44, 1.75, 44.86], [0.3, 3.86, 44.08], [9.43, 9.4, 43.96], [1.96, 3.31, 42.71], [0.53, 1.62, 42.59], [3.0, 1.4, 41.8], [8.99, 3.42, 41.67], [1.34, 1.96, 40.43], [8.44, 1.75, 40.31], [0.3, 3.86, 39.51], [9.43, 9.4, 39.4], [1.96, 3.31, 38.14], [0.53, 1.62, 38.03], [3.0, 1.4, 37.23], [8.99, 3.42, 37.11], [1.34, 1.96, 35.86], [8.44, 1.75, 35.74], [0.3, 3.86, 34.95], [9.43, 9.4, 34.83], [1.96, 3.31, 33.58], [0.53, 1.62, 33.46], [3.0, 1.4, 32.67], [8.99, 3.42, 32.55], [1.34, 1.96, 31.3], [8.44, 1.75, 31.18], [0.3, 3.87, 30.39], [9.42, 9.4, 30.29], [1.98, 3.32, 29.04], [0.54, 1.64, 28.95], [3.03, 1.42, 28.06], [9.0, 3.44, 28.04], [1.28, 2.0, 26.83], [8.4, 1.82, 26.56], [0.42, 3.93, 25.9], [0.02, 9.42, 26.07], [7.01, 0.1, 49.38], [4.73, 9.35, 49.43], [5.97, 1.95, 48.69], [5.63, 7.46, 48.45], [7.66, 1.43, 47.22], [6.22, 9.18, 47.17], [8.69, 8.96, 46.31], [5.23, 1.54, 46.22], [7.0, 0.07, 44.98], [4.67, 9.31, 44.86], [5.97, 1.98, 44.08], [5.65, 7.51, 43.96], [7.63, 1.42, 42.71], [6.2, 9.18, 42.59], [8.67, 8.96, 41.8], [5.21, 1.53, 41.67], [7.0, 0.07, 40.43], [4.66, 9.31, 40.31], [5.97, 1.98, 39.51], [5.65, 7.51, 39.4], [7.63, 1.42, 38.14], [6.2, 9.18, 38.03], [8.67, 8.96, 37.23], [5.21, 1.53, 37.11], [7.0, 0.07, 35.86], [4.66, 9.31, 35.74], [5.97, 1.98, 34.95], [5.65, 7.51, 34.83], [7.63, 1.42, 33.58], [6.2, 9.18, 33.46], [8.67, 8.96, 32.67], [5.21, 1.53, 32.55], [7.0, 0.07, 31.3], [4.66, 9.31, 31.18], [5.96, 1.98, 30.39], [5.65, 7.51, 30.28], [7.63, 1.43, 29.04], [6.21, 9.18, 28.92], [8.67, 8.96, 28.16], [5.22, 1.53, 28.0], [6.98, 0.1, 26.79], [4.69, 9.35, 26.45], [5.98, 2.01, 25.8], [5.78, 7.48, 25.71]], "relaxed_positions_A": [[2.37, 2.36, 6.7], [0.0, 0.0, 6.57], [0.01, 0.0, 9.91], [2.36, 2.37, 9.96], [2.36, 2.36, 13.26], [0.0, 0.0, 13.26], [0.0, 0.0, 16.6], [2.36, 2.36, 16.6], [2.38, 2.35, 19.95], [9.44, 9.44, 19.94], [0.04, 0.02, 23.26], [2.46, 2.32, 23.26], [2.37, 7.09, 6.7], [0.0, 4.73, 6.57], [0.01, 4.73, 9.91], [2.36, 7.09, 9.96], [2.36, 7.08, 13.26], [0.0, 4.72, 13.26], [0.0, 4.72, 16.6], [2.36, 7.08, 16.6], [2.36, 7.05, 19.95], [9.43, 4.72, 19.85], [9.36, 4.86, 23.08], [2.27, 6.91, 23.28], [7.09, 2.36, 6.7], [4.73, 0.0, 6.57], [4.73, 0.0, 9.91], [7.09, 2.37, 9.96], [7.08, 2.36, 13.26], [4.72, 0.0, 13.26], [4.72, 0.0, 16.6], [7.08, 2.36, 16.6], [7.07, 2.37, 19.9], [4.72, 9.44, 19.93], [4.64, 9.43, 23.26], [7.21, 2.5, 23.21], [7.09, 7.09, 6.7], [4.73, 4.73, 6.57], [4.73, 4.73, 9.91], [7.09, 7.09, 9.96], [7.08, 7.08, 13.26], [4.72, 4.72, 13.26], [4.72, 4.72, 16.6], [7.08, 7.08, 16.6], [7.05, 7.09, 19.91], [4.73, 4.72, 19.92], [4.72, 4.59, 23.29], [6.89, 7.14, 23.27], [3.26, 7.67, 49.42], [0.98, 7.47, 49.47], [2.21, 0.07, 48.73], [1.87, 5.58, 48.49], [3.9, 9.0, 47.26], [2.46, 7.31, 47.21], [4.93, 7.08, 46.35], [1.47, 9.11, 46.26], [3.25, 7.64, 45.02], [0.91, 7.43, 44.9], [2.21, 0.1, 44.12], [1.89, 5.63, 44.0], [3.87, 8.99, 42.74], [2.44, 7.3, 42.63], [4.91, 7.08, 41.83], [1.46, 9.1, 41.71], [3.25, 7.64, 40.46], [0.91, 7.43, 40.35], [2.21, 0.1, 39.55], [1.89, 5.63, 39.43], [3.87, 8.99, 38.18], [2.44, 7.3, 38.07], [4.91, 7.08, 37.27], [1.46, 9.1, 37.15], [3.25, 7.64, 35.9], [0.91, 7.43, 35.78], [2.21, 0.1, 34.99], [1.89, 5.63, 34.87], [3.87, 8.99, 33.62], [2.44, 7.3, 33.5], [4.91, 7.08, 32.71], [1.46, 9.1, 32.59], [3.25, 7.64, 31.34], [0.91, 7.43, 31.22], [2.21, 0.11, 30.42], [1.89, 5.63, 30.32], [3.89, 8.99, 29.09], [2.47, 7.29, 28.98], [4.94, 7.09, 28.12], [1.49, 9.09, 28.11], [3.23, 7.69, 26.87], [0.91, 7.44, 26.59], [2.22, 0.12, 25.92], [1.97, 5.69, 25.72], [5.15, 3.89, 49.42], [2.87, 3.7, 49.47], [4.1, 5.74, 48.73], [3.76, 1.8, 48.49], [5.79, 5.22, 47.26], [4.35, 3.53, 47.21], [6.82, 3.3, 46.35], [3.36, 5.33, 46.26], [5.13, 3.86, 45.02], [2.8, 3.66, 44.9], [4.1, 5.77, 44.12], [3.78, 1.85, 44.0], [5.76, 5.21, 42.74], [4.33, 3.52, 42.63], [6.8, 3.3, 41.83], [3.35, 5.32, 41.71], [5.14, 3.86, 40.46], [2.79, 3.66, 40.35], [4.1, 5.77, 39.55], [3.78, 1.85, 39.43], [5.76, 5.21, 38.18], [4.33, 3.52, 38.07], [6.8, 3.3, 37.27], [3.35, 5.32, 37.15], [5.14, 3.86, 35.9], [2.79, 3.66, 35.78], [4.1, 5.77, 34.99], [3.78, 1.85, 34.87], [5.76, 5.21, 33.62], [4.33, 3.52, 33.5], [6.8, 3.3, 32.71], [3.35, 5.32, 32.59], [5.14, 3.86, 31.34], [2.79, 3.66, 31.22], [4.1, 5.77, 30.41], [3.77, 1.85, 30.31], [5.77, 5.2, 29.08], [4.34, 3.51, 28.96], [6.8, 3.29, 28.1], [3.36, 5.31, 28.07], [5.08, 3.87, 26.83], [2.77, 3.71, 26.54], [4.19, 5.85, 25.99], [3.7, 1.84, 25.74], [8.92, 5.78, 49.42], [6.65, 5.59, 49.47], [7.88, 7.63, 48.73], [7.54, 3.69, 48.49], [0.12, 7.11, 47.26], [8.13, 5.42, 47.21], [1.15, 5.19, 46.35], [7.14, 7.22, 46.26], [8.91, 5.75, 45.02], [6.58, 5.54, 44.9], [7.88, 7.66, 44.12], [7.56, 3.74, 44.0], [0.1, 7.1, 42.74], [8.11, 5.41, 42.63], [1.13, 5.19, 41.83], [7.12, 7.21, 41.71], [8.92, 5.75, 40.46], [6.57, 5.55, 40.35], [7.88, 7.66, 39.55], [7.56, 3.74, 39.43], [0.1, 7.1, 38.18], [8.11, 5.41, 38.07], [1.13, 5.19, 37.27], [7.12, 7.21, 37.15], [8.92, 5.75, 35.9], [6.57, 5.55, 35.78], [7.88, 7.66, 34.99], [7.56, 3.74, 34.87], [0.1, 7.1, 33.62], [8.11, 5.41, 33.5], [1.13, 5.19, 32.71], [7.12, 7.21, 32.59], [8.92, 5.75, 31.34], [6.57, 5.55, 31.22], [7.88, 7.66, 30.42], [7.55, 3.74, 30.32], [0.11, 7.09, 29.09], [8.13, 5.4, 28.97], [1.15, 5.2, 28.1], [7.14, 7.2, 28.07], [8.87, 5.78, 26.84], [6.59, 5.5, 26.61], [8.0, 7.69, 25.89], [7.58, 3.66, 25.67], [1.37, 2.0, 49.42], [8.53, 1.81, 49.47], [0.33, 3.85, 48.73], [9.43, 9.36, 48.49], [2.01, 3.33, 47.26], [0.57, 1.64, 47.21], [3.04, 1.41, 46.35], [9.03, 3.44, 46.26], [1.36, 1.97, 45.02], [8.47, 1.77, 44.9], [0.32, 3.88, 44.12], [9.45, 9.41, 44.0], [1.98, 3.32, 42.74], [0.55, 1.63, 42.63], [3.02, 1.41, 41.83], [9.01, 3.44, 41.71], [1.36, 1.97, 40.46], [8.46, 1.77, 40.35], [0.32, 3.88, 39.55], [9.45, 9.41, 39.43], [1.98, 3.32, 38.18], [0.55, 1.63, 38.07], [3.02, 1.41, 37.27], [9.01, 3.44, 37.15], [1.36, 1.97, 35.9], [8.46, 1.77, 35.78], [0.32, 3.88, 34.99], [9.45, 9.41, 34.87], [1.98, 3.32, 33.62], [0.55, 1.63, 33.5], [3.02, 1.41, 32.71], [9.01, 3.44, 32.59], [1.36, 1.97, 31.34], [8.46, 1.77, 31.22], [0.32, 3.89, 30.41], [9.44, 9.41, 30.34], [1.99, 3.33, 29.08], [0.57, 1.63, 28.99], [3.03, 1.41, 28.09], [9.02, 3.44, 28.07], [1.28, 2.01, 26.88], [8.4, 1.85, 26.63], [0.4, 3.95, 25.91], [-0.02, 9.43, 26.08], [7.03, 0.11, 49.42], [4.76, 9.36, 49.47], [5.99, 1.96, 48.73], [5.65, 7.47, 48.49], [7.68, 1.44, 47.26], [6.24, 9.2, 47.21], [8.71, 8.97, 46.35], [5.25, 1.55, 46.26], [7.02, 0.08, 45.02], [4.69, 9.32, 44.9], [5.99, 1.99, 44.12], [5.67, 7.52, 44.0], [7.65, 1.43, 42.74], [6.22, 9.19, 42.63], [8.69, 8.97, 41.83], [5.23, 1.55, 41.71], [7.03, 0.08, 40.46], [4.68, 9.32, 40.35], [5.99, 1.99, 39.55], [5.67, 7.52, 39.43], [7.65, 1.43, 38.18], [6.22, 9.19, 38.07], [8.69, 8.97, 37.27], [5.23, 1.55, 37.15], [7.03, 0.08, 35.9], [4.68, 9.32, 35.78], [5.99, 1.99, 34.99], [5.67, 7.52, 34.87], [7.65, 1.43, 33.62], [6.22, 9.19, 33.5], [8.69, 8.97, 32.71], [5.23, 1.55, 32.59], [7.03, 0.08, 31.34], [4.68, 9.32, 31.22], [5.98, 1.99, 30.41], [5.67, 7.52, 30.32], [7.65, 1.43, 29.08], [6.23, 9.18, 28.96], [8.69, 8.95, 28.19], [5.23, 1.51, 28.04], [7.01, 0.12, 26.82], [4.68, 9.35, 26.5], [5.94, 2.01, 25.83], [5.77, 7.47, 25.79]], "largest_force_eV_per_A": 0.047}, "notes_on_the_results": {"warnings": ["Alone, the slab of FeSi has states deep in its gap, as a face that isn't fully reconstructed does. Its bare levels, the dipole and the work may therefore be far from a real surface's, and so may the line-up where the crystals hardly bond.", "The joined cell has next to no gap in r²SCAN, so the offsets depend on how the states there are filled."]}, "run_times": ["structure search with the learned potential PET-MAD and D3 (268 atoms): 369 s on 16 vCPUs (AMD EPYC).", "r²SCAN+rVV10 potentials and edges of a bulk crystal in our DFT code, 2 runs (2 to 8 atoms): 6 to 7 s each on 16 vCPUs (AMD EPYC).", "HSE06 band edges of a bulk crystal in our DFT code, 2 runs (2 to 8 atoms): 7 to 10 s each on 16 vCPUs (AMD EPYC).", "r²SCAN+rVV10 relaxation of a slab in our DFT code, 3 runs (48 to 268 atoms): 25 to 871 s each on 16 vCPUs (AMD EPYC).", "r²SCAN+rVV10 single point of a slab in our DFT code, 3 runs (48 to 268 atoms): 14 to 394 s each on 16 vCPUs (AMD EPYC)."]}